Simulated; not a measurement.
{"series": "Adsorption of SiI4 on Ru(0001)", "what_changes": "how the surface is ended", "about": "These values are gathered from the members' own records, and the series may have further members that aren't given here. A pair of members is compared in the methods that have both. The methods disagree on it if two put it in opposite orders, each by more than any stated margin, and it's otherwise too close to tell if one is within that margin. Signs are counted likewise. A percentage is null where the mean size is within the margin. Agreement between methods doesn't show that they're right.", "quantities": [{"quantity": "adsorption energy, in eV", "methods_and_checks": ["Plane-wave PAW DFT, with one adsorbate in a periodic slab's cell. A learned potential proposed the poses, r²SCAN+rVV10 relaxed the best, and the other functionals took its lowest structure, which they relaxed again on metals and left as it was elsewhere, so another form may be lower in them. Each value is for the lowest structure found in which the adsorbate stays whole, counted from the clean slab and the free adsorbate, and is negative for binding. A member that reacted in every start, or in effect in its lowest structure, is missing. Reactions weren't searched for and no barrier was calculated, so a member with no remark on a lower product may be only metastable too. Members can also differ in their cell, as each one's coverage shows, and unlike surfaces in their slab's thickness and in how fully they're ended."], "members": [{"member": "Ru(0001), with a full layer of H in fcc hollows", "note": "1.0 per nm²; no bond to the surface; the search also met a lower product of a reaction, at -1.12 eV in r²SCAN+rVV10; its class is unchecked against measurements", "r²SCAN+rVV10": -0.67, "rev-vdW-DF2": -0.56, "vdW-DF2": -0.54}, {"member": "Ru(0001), with a quarter layer of O in hcp hollows (2×2)", "note": "1.0 per nm²; I bonded to the surface's Ru at 2.76 Å; the search also met a lower product of a reaction, at -6.03 eV in r²SCAN+rVV10; its class is unchecked against measurements", "r²SCAN+rVV10": -3.31, "rev-vdW-DF2": -2.97, "vdW-DF2": -2.0}], "agreement": {"margin": 0.05, "all methods": {"on_each_member's_sign": {"agree": 2, "disagree": 0}, "on_each_pair's_order": {"agree": 1, "disagree": 0}}, "rev-vdW-DF2 against r²SCAN+rVV10": {"on_each_member's_sign": {"agree": 2, "disagree": 0}, "on_each_pair's_order": {"agree": 1, "disagree": 0}, "mean_difference": 0.225, "mean_absolute_difference_as_percent_of_the_mean_size": 11.3, "mean_absolute_difference_in_changes_between_members_as_percent_of_their_mean_size": 8.7}, "vdW-DF2 against r²SCAN+rVV10": {"on_each_member's_sign": {"agree": 2, "disagree": 0}, "on_each_pair's_order": {"agree": 1, "disagree": 0}, "mean_difference": 0.72, "mean_absolute_difference_as_percent_of_the_mean_size": 36.2, "mean_absolute_difference_in_changes_between_members_as_percent_of_their_mean_size": 44.7}}}]}